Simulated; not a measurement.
{"material": "P6₃/mmc Ta₂AlC(0001) on I4₁/amd In₂S₃(001)", "family": "metals on semiconductors and insulators", "design": {"substrate": "In2S3", "film": "Ta2AlC", "fit": 1}, "method": "One abrupt interface between two stoichiometric slabs in vacuum, at 0 K, with the film strained to the substrate. Indices are on the axes of each space group's standard setting. Each crystal was relaxed beforehand in r²SCAN+rVV10 in VASP. The learned potential PET-MAD ranked its faces and endings, and with D3 chose the arrangement, and but for magnetic metals and some other magnets set the film's thinning and inner displacements and each slab's far face, which DFT holds as they are. r²SCAN+rVV10 in our DFT code (PAW, 480 eV, dipole correction) relaxed up to 6 Å on each side of the interface, and the same atoms of each slab alone, for up to three pairs of endings. The values are those of the pair with the highest work of separation less the cost of its two cuts, which is the potential's less what the bare slabs gain in DFT. Band edges are those of the unstrained bulk crystals in HSE06, plus any spin–orbit shift from r²SCAN in VASP, lined up by the atoms' potentials in each slab's middle, and followed to the interface along any field there.", "check_against_measurements": {"summary": "The barriers were compared with published measurements on 249 pairs, whatever face was measured and with a pair's two barriers related by its measured gap, and were 0.45 eV off for electrons and 0.53 for holes (root mean square), with the largest misses on wide gaps. Their differences between two substrates under one metal beat predicting none, though for electrons only narrowly without the gaps of over 5 eV, but those between two metals on one substrate didn't: they were 0.44 eV off against 0.38, though 70% of those measured at 0.2 eV or more had the right sign. The works were compared with those of 62 pairs, mostly from liquid drops on ceramics or glass and then raised by 28% (the median by which the solid metals' calculated surface energies exceed their liquids' measured surface tensions), and were 0.76 J/m² too high on average, most of all on nitrides, SiC and diamond, and their differences were worse than predicting none (1.04 against 0.54 J/m²). The dipole is unchecked. Where two metals' barriers were calculated to differ by 0.65 eV or more, the measured difference was typically a third of that, so a ranking of metals is the calculation's, and may not hold in real contacts. The 25 electron barriers that were calculated at 0.6 eV or less, with 1.5 eV or more for holes, were 0.5 eV too low on average. About a fifth of the library was added after this comparison: most of its magnets, ordered alloys and semimetals, every crystal of over 24 atoms, and those with Pr, Nd or a noble gas. Eleven electron barriers with those metals, seven of them Cr's, were then 0.77 eV off, or 0.43 without Cr on BN, which was 2.2 eV too low. Three more were stopped unfinished.", "properties": {"electron barrier": {"bar": "missed, with an error in a change of substrate of 0.63 eV, against a bar of 0.40 and 1.31 for predicting no change", "least_change_taken_as_resolved": "0.65 eV"}, "hole barrier": {"bar": "missed, with an error in a change of substrate of 0.80 eV, against a bar of 0.40 and 1.71 for predicting no change", "least_change_taken_as_resolved": "0.8 eV"}}, "failed": {"a barrier's change between two metals on one substrate": "an error of 0.44 eV, against a bar of 0.40 and 0.38 for predicting no change", "work of separation": "an error in a change of 1.04 J/m², against a bar of 0.45 and 0.54 for predicting no change"}}, "known_limit": "Against measurements of liquid metals on crystals with a gap, this method's works of separation did worse than predicting no change. They are those of ideal, clean faces, and can be many times the measured ones, above all on diamond, SiC and nitrides. Our DFT code often warns that a k-mesh, which is shifted off Γ, lacks the crystal's symmetry. For 107 bulk crystals with that warning, the HSE06 gaps were within 0.1 eV of VASP's. Its effect on the slabs is untested.", "warnings": ["Only those faces of In₂S₃ that have small cells were tried, so it may have one of lower energy.", "Nothing tests how far the two crystals would react in time, or whether this interface could be grown. Other faces, endings or oxygen contents can give very different values."], "caution": "Some of these results are doubtful; see the notes after them.", "substrate": {"formula": "In2S3", "space_group": "I4_1/amd", "lattice_lengths_A": [7.643, 7.643, 32.488], "face": "(001)", "cells_in_the_ending": 1, "outer_planes_before_relaxing": "In₂S₄, In at 1.3 Å, In₂S₄ at 2.8 Å", "on_the_relaxed_bare_face": "each element's outermost atom lies at a depth of 0.0 Å for S and 0.6 Å for In", "hse06_gap_eV": 1.93, "r2scan_rvv10_gap_without_spin_orbit_coupling_eV": 1.45, "spin_orbit_coupling_included": true, "bare_ionisation_energy_eV": 6.75, "bare_electron_affinity_eV": 4.82}, "film": {"formula": "Ta2AlC", "space_group": "P6_3/mmc", "lattice_lengths_A": [3.068, 3.068, 13.912], "face": "(0001)", "cells_in_the_ending": 1, "outer_planes_before_relaxing": "Ta, C at 1.3 Å, Ta at 2.5 Å", "on_the_relaxed_bare_face": "each element's outermost atom lies at a depth of 0.0 Å for Ta, 1.2 Å for C and 4.8 Å for Al", "note": "The lattice lengths are the unstrained crystal's, and the bare levels the strained film's.", "bare_work_function_eV": 5.21}, "fit": "15 cells of Ta₂AlC(0001) on 2 of In₂S₃(001), with [25-70] along [1-10], in 116.8 Å² and 240 atoms; the film is strained by −0.4% and −4.1% in the plane and +2.0% along its normal", "values": {"electron_barrier_eV": 0.16, "hole_barrier_eV": 1.77, "work_of_separation_J_per_m2": 3.03, "shortest_distance_across_A": 2.48, "interface_dipole_eV": 0.23}, "standard_errors": {"electron_barrier_eV": 0.2, "hole_barrier_eV": 0.2, "interface_dipole_eV": 0.2}, "definitions": {"electron_barrier_eV": "The substrate's conduction edge less the Fermi level.", "hole_barrier_eV": "The Fermi level less the substrate's valence edge.", "work_of_separation_J_per_m2": "The energy to part the interface into two relaxed slabs, with the film still strained.", "shortest_distance_across_A": "The shortest distance between an atom of the substrate and one of the film.", "interface_dipole_eV": "How far joining raises the film's levels against the substrate's, from where a common vacuum level puts them.", "standard_errors": "Rough allowances for tied endings, a field in a slab, charge in r²SCAN's bands or a semimetal's gap on the k-mesh. They aren't statistical, and leave out the method's own error."}, "search": ["the learned potential PET-MAD, with D3's dispersion, relaxed 32 placings of 2 pairs of endings, and has a work of separation of 3.32 J/m² for this one", "In₂S₃ ends, before relaxing and in one cell of its face, in In₂S₄, In at 1.3 Å, In₂S₄ at 2.8 Å", "Ta₂AlC ends, before relaxing and in one cell of its face, in Ta, C at 1.3 Å, Ta at 2.5 Å"], "other_endings": [], "bonding": "shortest distance across 2.48 Å (Ta–S, the film's atom first); contacts within 1.17 times their covalent radii and 0.7 Å of both atoms' shortest: Ta–S 20.5 per nm² at 2.48–2.54 Å, Ta–In 8.6 per nm² at 2.85–3.20 Å", "structure": {"cell_A": [[7.643, 7.643, 0.0], [-7.643, 7.643, 0.0], [0.0, 0.0, 50.4]], "symbols": "S S In In S S In S S In In S S In S S In In S S S S In In S S In S S In In S S In S S In In S S S S In In S S In S S In In S S In S S In In S S S S In In S S In S S In In S S In S S In In S S S S In In S S In S S In In S S In S S In In S S S S In In S S In S S In In S S In S S In In S S Al Ta C Ta Al Ta C Ta Al Ta C Ta Al Ta C Ta Al Ta C Ta Al Ta C Ta Al Ta C Ta Al Ta C Ta Al Ta C Ta Al Ta C Ta Al Ta C Ta Al Ta C Ta Al Ta C Ta Al Ta C Ta Al Ta C Ta Al Ta C Ta Al Ta C Ta Al Ta C Ta Al Ta C Ta Al Ta C Ta Al Ta C Ta Al Ta C Ta Al Ta C Ta Al Ta C Ta Al Ta C Ta Al Ta C Ta Al Ta C Ta Al Ta C Ta Al Ta C Ta Al Ta C Ta", "substrate_atoms": 120, "positions_from_the_learned_potential_A": [[2.12, 3.82, 6.9], [-2.12, 11.46, 6.91], [3.82, 5.73, 7.47], [-3.83, 9.55, 7.47], [-2.07, 7.64, 7.34], [-5.58, 7.64, 7.34], [-0.0, 3.82, 8.23], [3.82, 5.84, 9.99], [-3.82, 9.45, 9.99], [-1.83, 7.64, 9.88], [-5.81, 7.64, 9.88], [0.0, 9.54, 9.89], [-0.0, 13.39, 9.88], [3.82, 3.82, 11.37], [-1.84, 7.64, 12.44], [-5.8, 7.64, 12.44], [0.0, 1.76, 12.57], [-0.0, 5.88, 12.57], [1.74, 3.82, 12.72], [-1.74, 11.46, 12.72], [-0.0, 9.72, 15.19], [-0.0, 13.21, 15.19], [2.06, 3.82, 15.34], [-2.06, 11.46, 15.34], [3.82, 5.66, 15.47], [-3.82, 9.62, 15.47], [0.0, 0.0, 16.54], [1.96, 3.82, 17.99], [-1.96, 11.46, 17.99], [3.82, 5.73, 18.02], [-3.82, 9.55, 18.02], [5.68, 7.64, 18.04], [1.96, 7.64, 18.04], [-0.0, 3.82, 19.49], [3.82, 5.8, 20.56], [-3.82, 9.48, 20.56], [-2.06, 7.64, 20.69], [-5.58, 7.64, 20.69], [0.0, 1.74, 20.84], [0.0, 5.9, 20.84], [5.9, 7.64, 23.32], [1.74, 7.64, 23.32], [-0.0, 9.7, 23.46], [-0.0, 13.23, 23.46], [1.84, 3.82, 23.59], [-1.84, 11.46, 23.59], [-3.84, 7.65, 24.73], [-0.06, 1.91, 26.15], [0.05, 5.55, 26.31], [1.85, 3.72, 26.04], [-1.87, 11.35, 26.05], [3.82, 5.01, 27.17], [-3.84, 9.47, 26.63], [5.96, 7.63, 26.69], [2.12, 5.95, 29.85], [-1.36, 12.31, 29.76], [5.6, 7.61, 29.33], [-3.93, 11.05, 29.17], [-1.22, 9.18, 29.75], [1.26, 1.61, 29.68], [2.12, 11.47, 6.9], [-2.12, 3.82, 6.91], [-3.82, 5.73, 7.47], [3.82, 9.55, 7.47], [5.58, 7.64, 7.34], [2.06, 7.64, 7.34], [-0.0, 11.46, 8.23], [-3.82, 5.84, 9.99], [3.82, 9.45, 9.99], [5.81, 7.64, 9.88], [1.83, 7.64, 9.88], [0.0, 1.9, 9.89], [-0.0, 5.74, 9.88], [3.82, 11.46, 11.37], [5.8, 7.64, 12.44], [1.84, 7.64, 12.44], [-0.0, 9.41, 12.57], [-0.0, 13.52, 12.57], [1.74, 11.46, 12.72], [-1.74, 3.82, 12.72], [-0.0, 2.08, 15.19], [-0.0, 5.56, 15.19], [2.06, 11.46, 15.34], [-2.06, 3.82, 15.34], [-3.82, 5.66, 15.47], [3.82, 9.62, 15.47], [0.0, 7.64, 16.54], [1.96, 11.46, 17.99], [-1.96, 3.82, 17.99], [-3.82, 5.73, 18.02], [3.82, 9.55, 18.02], [-1.96, 7.64, 18.04], [-5.68, 7.64, 18.04], [-0.0, 11.46, 19.49], [-3.82, 5.8, 20.56], [3.82, 9.48, 20.56], [5.58, 7.64, 20.69], [2.06, 7.64, 20.69], [0.0, 9.38, 20.84], [0.0, 13.54, 20.84], [-1.74, 7.64, 23.32], [-5.9, 7.64, 23.32], [-0.0, 2.06, 23.46], [-0.0, 5.58, 23.46], [1.84, 11.46, 23.59], [-1.84, 3.82, 23.59], [3.8, 7.6, 24.78], [0.0, 9.68, 26.28], [-0.11, 13.32, 26.16], [1.74, 11.53, 26.05], [-1.76, 3.85, 26.07], [-3.92, 6.04, 26.99], [3.83, 10.33, 27.04], [1.74, 7.63, 27.36], [1.25, 13.64, 29.73], [-1.21, 6.05, 29.77], [-3.91, 7.6, 29.05], [-3.95, 4.24, 29.15], [-1.34, 2.92, 29.76], [2.12, 9.28, 29.84], [-0.44, 10.67, 43.5], [-2.14, 10.67, 41.25], [-1.31, 12.2, 39.97], [-0.47, 10.67, 38.68], [-2.19, 10.67, 36.42], [-0.46, 10.66, 34.16], [-1.28, 12.17, 32.89], [-2.16, 10.68, 31.51], [2.11, 9.14, 43.5], [0.4, 9.14, 41.25], [1.24, 10.67, 39.97], [2.08, 9.14, 38.68], [0.36, 9.14, 36.42], [2.09, 9.13, 34.18], [1.26, 10.67, 32.88], [0.4, 9.16, 31.61], [4.66, 7.61, 43.5], [2.95, 7.61, 41.25], [3.79, 9.14, 39.97], [4.63, 7.61, 38.68], [2.91, 7.61, 36.42], [4.63, 7.62, 34.16], [3.8, 9.16, 32.89], [3.0, 7.62, 31.5], [-2.98, 9.14, 43.5], [-4.69, 9.14, 41.25], [-3.85, 10.67, 39.97], [-3.02, 9.14, 38.68], [-4.73, 9.14, 36.42], [-3.02, 9.13, 34.15], [-3.83, 10.64, 32.9], [-4.66, 9.19, 31.51], [-0.44, 7.61, 43.5], [-2.14, 7.61, 41.25], [-1.31, 9.14, 39.97], [-0.47, 7.61, 38.68], [-2.19, 7.61, 36.42], [-0.46, 7.62, 34.13], [-1.32, 9.13, 32.86], [-2.15, 7.61, 31.48], [2.11, 6.08, 43.5], [0.4, 6.08, 41.25], [1.24, 7.61, 39.97], [2.08, 6.09, 38.68], [0.36, 6.08, 36.42], [2.09, 6.11, 34.18], [1.27, 7.62, 32.83], [0.4, 6.07, 31.62], [-2.98, 12.2, 43.5], [2.95, 4.55, 41.25], [3.79, 6.08, 39.97], [-3.02, 12.2, 38.68], [2.91, 4.55, 36.42], [-3.0, 12.18, 34.19], [3.8, 6.08, 32.9], [2.98, 4.54, 31.7], [-5.53, 7.61, 43.5], [-7.24, 7.61, 41.25], [1.24, 1.5, 39.97], [-5.56, 7.61, 38.68], [-7.28, 7.61, 36.42], [-5.56, 7.62, 34.13], [1.26, 1.5, 32.84], [-7.2, 7.61, 31.48], [-2.98, 6.08, 43.5], [-4.69, 6.08, 41.25], [-3.85, 7.61, 39.97], [-3.02, 6.09, 38.68], [-4.73, 6.08, 36.42], [-3.02, 6.11, 34.16], [-3.86, 7.62, 32.82], [-4.67, 6.04, 31.56], [-0.44, 4.55, 43.5], [-2.14, 4.55, 41.25], [-1.31, 6.08, 39.97], [-0.47, 4.56, 38.68], [-2.19, 4.55, 36.42], [-0.46, 4.57, 34.16], [-1.33, 6.1, 32.87], [-2.16, 4.55, 31.51], [2.11, 3.02, 43.5], [0.4, 3.03, 41.25], [1.24, 4.56, 39.97], [2.08, 3.03, 38.68], [0.36, 3.03, 36.42], [2.08, 3.02, 34.16], [1.25, 4.56, 32.88], [0.42, 3.0, 31.55], [2.11, 12.2, 43.5], [0.4, 12.2, 41.25], [1.24, 13.73, 39.97], [2.08, 12.2, 38.68], [0.36, 12.2, 36.42], [2.08, 12.21, 34.17], [1.25, 13.73, 32.85], [0.41, 12.23, 31.56], [-2.98, 3.02, 43.5], [2.95, 10.67, 41.25], [-3.85, 4.56, 39.97], [-3.02, 3.03, 38.68], [2.91, 10.67, 36.42], [-3.0, 3.05, 34.18], [-3.83, 4.58, 32.91], [2.98, 10.69, 31.69], [-0.44, 1.5, 43.5], [5.5, 9.14, 41.25], [-1.31, 3.03, 39.97], [-0.47, 1.5, 38.68], [5.46, 9.14, 36.42], [-0.45, 1.5, 34.16], [-1.28, 3.06, 32.88], [5.54, 9.17, 31.67], [-0.44, 13.72, 43.5], [5.5, 6.08, 41.25], [6.34, 7.61, 39.97], [-0.47, 13.73, 38.68], [5.46, 6.08, 36.42], [-0.46, 13.73, 34.17], [6.38, 7.61, 32.86], [5.54, 6.06, 31.67]], "relaxed_positions_A": [[2.12, 3.82, 6.9], [-2.12, 11.46, 6.91], [3.82, 5.73, 7.47], [-3.83, 9.55, 7.47], [-2.07, 7.64, 7.34], [-5.58, 7.64, 7.34], [-0.0, 3.82, 8.23], [3.82, 5.84, 9.99], [-3.82, 9.45, 9.99], [-1.83, 7.64, 9.88], [-5.81, 7.64, 9.88], [0.0, 9.54, 9.89], [-0.0, 13.39, 9.88], [3.82, 3.82, 11.37], [-1.84, 7.64, 12.44], [-5.8, 7.64, 12.44], [0.0, 1.76, 12.57], [0.0, 5.88, 12.57], [1.74, 3.82, 12.72], [-1.74, 11.46, 12.72], [0.0, 9.72, 15.19], [0.0, 13.21, 15.19], [2.06, 3.82, 15.34], [-2.06, 11.46, 15.34], [3.82, 5.66, 15.47], [-3.82, 9.62, 15.47], [0.0, 0.0, 16.54], [1.96, 3.82, 17.99], [-1.96, 11.46, 17.99], [3.82, 5.73, 18.02], [-3.82, 9.55, 18.02], [5.68, 7.64, 18.04], [1.96, 7.64, 18.04], [0.0, 3.82, 19.49], [3.82, 5.8, 20.56], [-3.82, 9.48, 20.56], [-2.06, 7.64, 20.69], [-5.58, 7.64, 20.69], [0.0, 1.74, 20.84], [0.0, 5.9, 20.84], [5.9, 7.64, 23.32], [1.74, 7.64, 23.32], [0.0, 9.7, 23.46], [0.0, 13.23, 23.46], [1.84, 3.82, 23.59], [-1.84, 11.46, 23.59], [-3.84, 7.65, 24.95], [-0.08, 1.97, 26.18], [0.01, 5.55, 26.33], [1.85, 3.74, 26.06], [-1.88, 11.42, 26.08], [3.8, 5.13, 26.97], [-3.95, 9.53, 27.09], [6.03, 7.65, 26.73], [1.95, 5.96, 29.78], [-1.54, 12.35, 29.71], [5.1, 7.64, 29.28], [-4.0, 11.16, 29.09], [-1.43, 9.19, 29.72], [1.18, 1.57, 29.69], [2.12, 11.47, 6.9], [-2.12, 3.82, 6.91], [-3.82, 5.73, 7.47], [3.82, 9.55, 7.47], [5.58, 7.64, 7.34], [2.06, 7.64, 7.34], [-0.0, 11.46, 8.23], [-3.82, 5.84, 9.99], [3.82, 9.45, 9.99], [5.81, 7.64, 9.88], [1.83, 7.64, 9.88], [0.0, 1.9, 9.89], [-0.0, 5.74, 9.88], [3.82, 11.46, 11.37], [5.8, 7.64, 12.44], [1.84, 7.64, 12.44], [0.0, 9.41, 12.57], [0.0, 13.52, 12.57], [1.74, 11.46, 12.72], [-1.74, 3.82, 12.72], [0.0, 2.08, 15.19], [0.0, 5.56, 15.19], [2.06, 11.46, 15.34], [-2.06, 3.82, 15.34], [-3.82, 5.66, 15.47], [3.82, 9.62, 15.47], [0.0, 7.64, 16.54], [1.96, 11.46, 17.99], [-1.96, 3.82, 17.99], [-3.82, 5.73, 18.02], [3.82, 9.55, 18.02], [-1.96, 7.64, 18.04], [-5.68, 7.64, 18.04], [0.0, 11.46, 19.49], [-3.82, 5.8, 20.56], [3.82, 9.48, 20.56], [5.58, 7.64, 20.69], [2.06, 7.64, 20.69], [0.0, 9.38, 20.84], [0.0, 13.54, 20.84], [-1.74, 7.64, 23.32], [-5.9, 7.64, 23.32], [0.0, 2.06, 23.46], [0.0, 5.58, 23.46], [1.84, 11.46, 23.59], [-1.84, 3.82, 23.59], [3.81, 7.65, 24.85], [0.01, 9.74, 26.33], [-0.08, 13.32, 26.18], [1.85, 11.54, 26.06], [-1.87, 3.86, 26.08], [-3.96, 5.76, 27.09], [3.8, 10.16, 26.99], [1.68, 7.65, 27.21], [1.18, 13.7, 29.69], [-1.43, 6.07, 29.72], [-4.05, 7.65, 28.94], [-4.0, 4.13, 29.09], [-1.54, 2.91, 29.72], [1.95, 9.32, 29.78], [-0.61, 10.69, 43.45], [-2.32, 10.69, 41.21], [-1.48, 12.22, 39.93], [-0.64, 10.69, 38.63], [-2.36, 10.69, 36.38], [-0.65, 10.67, 34.12], [-1.45, 12.21, 32.86], [-2.3, 10.72, 31.49], [1.94, 9.16, 43.45], [0.23, 9.16, 41.21], [1.07, 10.69, 39.93], [1.9, 9.16, 38.63], [0.19, 9.16, 36.38], [1.9, 9.15, 34.12], [1.06, 10.7, 32.84], [0.22, 9.19, 31.58], [4.48, 7.63, 43.45], [2.78, 7.63, 41.21], [3.61, 9.16, 39.93], [4.45, 7.63, 38.63], [2.73, 7.63, 36.38], [4.44, 7.63, 34.13], [3.63, 9.17, 32.85], [2.78, 7.63, 31.49], [-3.16, 9.16, 43.45], [-4.87, 9.16, 41.21], [-4.03, 10.69, 39.93], [-3.19, 9.16, 38.63], [-4.91, 9.16, 36.38], [-3.18, 9.15, 34.15], [-4.01, 10.67, 32.86], [-4.85, 9.16, 31.58], [-0.61, 7.63, 43.45], [-2.32, 7.63, 41.21], [-1.48, 9.16, 39.93], [-0.64, 7.63, 38.63], [-2.36, 7.63, 36.38], [-0.65, 7.63, 34.1], [-1.51, 9.16, 32.82], [-2.31, 7.63, 31.44], [1.94, 6.1, 43.45], [0.23, 6.1, 41.21], [1.07, 7.63, 39.93], [1.9, 6.11, 38.63], [0.19, 6.1, 36.38], [1.9, 6.12, 34.12], [1.06, 7.63, 32.8], [0.22, 6.07, 31.58], [-3.16, 12.22, 43.45], [2.78, 4.57, 41.21], [3.61, 6.1, 39.93], [-3.19, 12.22, 38.63], [2.73, 4.57, 36.38], [-3.18, 12.21, 34.15], [3.63, 6.1, 32.85], [2.78, 4.57, 31.67], [-5.71, 7.63, 43.45], [-7.42, 7.63, 41.21], [1.07, 1.52, 39.93], [-5.74, 7.63, 38.63], [-7.46, 7.63, 36.38], [-5.72, 7.63, 34.11], [1.09, 1.51, 32.83], [-7.36, 7.63, 31.47], [-3.16, 6.1, 43.45], [-4.87, 6.1, 41.21], [-4.03, 7.63, 39.93], [-3.19, 6.11, 38.63], [-4.91, 6.1, 36.38], [-3.18, 6.12, 34.15], [-4.01, 7.63, 32.82], [-4.85, 6.1, 31.58], [-0.61, 4.57, 43.45], [-2.32, 4.57, 41.21], [-1.48, 6.1, 39.93], [-0.64, 4.58, 38.63], [-2.36, 4.57, 36.38], [-0.65, 4.59, 34.12], [-1.51, 6.11, 32.82], [-2.3, 4.54, 31.49], [1.94, 3.05, 43.45], [0.23, 3.05, 41.21], [1.07, 4.58, 39.93], [1.9, 3.05, 38.63], [0.19, 3.05, 36.38], [1.91, 3.05, 34.12], [1.06, 4.57, 32.84], [0.24, 3.0, 31.5], [1.94, 12.22, 43.45], [0.23, 12.22, 41.21], [1.07, 13.75, 39.93], [1.9, 12.22, 38.63], [0.19, 12.22, 36.38], [1.91, 12.21, 34.13], [1.09, 13.76, 32.83], [0.24, 12.27, 31.5], [-3.16, 3.05, 43.45], [2.78, 10.69, 41.21], [-4.03, 4.58, 39.93], [-3.19, 3.05, 38.63], [2.73, 10.69, 36.38], [-3.18, 3.06, 34.15], [-4.01, 4.59, 32.86], [2.78, 10.7, 31.67], [-0.61, 1.52, 43.45], [5.32, 9.16, 41.21], [-1.48, 3.05, 39.93], [-0.64, 1.52, 38.63], [5.28, 9.16, 36.38], [-0.63, 1.52, 34.14], [-1.45, 3.06, 32.86], [5.38, 9.16, 31.67], [-0.61, 13.74, 43.45], [5.32, 6.1, 41.21], [6.16, 7.63, 39.93], [-0.64, 13.75, 38.63], [5.28, 6.1, 36.38], [-0.63, 13.74, 34.14], [6.21, 7.63, 32.87], [5.38, 6.1, 31.66]], "largest_force_eV_per_A": 0.109}, "notes_on_the_results": {"warnings": ["The Fermi level has reached r²SCAN's own conduction band, whose carriers hold it back, so the barriers are less sure. The edges are read just behind the relaxed atoms.", "The joined cell has rearranged, moving an atom of S in In₂S₃ by 3.1 Å, and another search could end elsewhere.", "The crystals have begun to react or mix, and the values include that. These atoms have lost at least half of their shortest bonds to their own crystal, and are bonded to the other: 1 In of In₂S₃ (from S to Ta) and 1 S of In₂S₃ (from In to Ta)."]}, "run_times": ["structure search with the learned potential PET-MAD and D3 (240 atoms): 696 s on 16 vCPUs (AMD EPYC).", "r²SCAN+rVV10 potentials and edges of a bulk crystal in our DFT code (40 atoms): 16 s on 16 vCPUs (AMD EPYC).", "HSE06 band edges of a bulk crystal in our DFT code (40 atoms): 16 s on 60 vCPUs (AMD EPYC).", "r²SCAN+rVV10 relaxation of a slab in our DFT code, 4 runs (120 to 240 atoms): 79 to 3,821 s each on 16 vCPUs (Intel Xeon).", "r²SCAN+rVV10 single point of a slab in our DFT code (240 atoms): 580 s on 60 vCPUs (Intel Xeon).", "r²SCAN+rVV10 single point of a slab in our DFT code, 2 runs (120 atoms): 129 to 260 s each on 16 vCPUs (Intel Xeon)."]}